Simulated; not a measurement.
{"reaction": "Co(acac)2 + Zn(C2H5)2 → Co(C2H5)(acac) + Zn(C2H5)(acac)", "what": "Exchange of ligands in the gas: acac on Co changes places with C2H5 on the Zn of Zn(C2H5)2.", "abbreviations": {"acac": "acetylacetonate, C5H7O2"}, "about": "One reaction of two uncharged molecules in the gas. The first is a precursor for atomic layer or chemical vapour deposition, a fragment of one or the product of its earlier exchanges, and the other a co-reactant, etchant, by-product or radical that it may meet. Such reactions run where doses overlap, and are only analogues of those on a surface. The reaction was listed by rule, so the same pair may react faster in another way, and its molecules may never have been made. Each is taken as a monomer, though some, such as BH3 and many of Al's, dimerise. Formulas show which atoms are joined, and no multiple bonds.", "method": {"program": "PySCF 2.15.1, in Gaussian basis sets with density fitting. Elements beyond Kr have scalar-relativistic core potentials, and lighter ones no relativity.", "search": "The learned potential OrbMol-v2 searched each molecule's shapes, conformers and spins. It sought the path from random guesses with the bonds half made, and by drawing the free molecules together, and followed each saddle down on both sides. Isomers of one complex are taken to interconvert freely.", "structures": "The lowest few forms of each molecule and the lowest path's saddles were relaxed in ωB97X-D3(BJ), in def2-TZVP with def2-SVP on C and H. So were that path's intermediates, and the reactants' complex and the deepest one where the potential binds them by over 34 kJ/mol, in one whole spin. That functional also gave the harmonic vibrations (by finite differences), the dipoles, the Mayer bond orders and the Hirshfeld charges, whose free atoms are spherical, spin-restricted Hartree–Fock ones.", "energies": "Single points on those structures in def2-TZVPD, with no counterpoise correction. ωB97M-V is the main method, and each molecule has the spin that is lowest in it. Open shells are unrestricted, and so is a singlet saddle, pair's complex or molecule with a partly filled d shell, where ωB97X-D3(BJ) finds that lower. Those states were tested for stability only in that functional, from which the others start. The d⁰ molecules of Cr, Ru and Os were tested too, unless a doubt says otherwise, but are taken as open shells only where all four functionals prefer that by 8 kJ/mol or more, since exact exchange favours it. Other singlet molecules are restricted and untested. r²SCAN has no exact exchange, and usually puts barriers too low. Spin–orbit coupling is left out, but for the levels of free O, OH and halogen atoms, which are from separate first-order PBE0 runs in our DFT code.", "thermal_terms": "Ideal gases at 1 bar, of rigid rotors with unscaled harmonic vibrations, each in one conformer. The entropy of modes under about 100 cm⁻¹ is damped by Grimme's formula. All the methods share these terms.", "rates": "Transition-state theory from the free reactants over each saddle, with Eckart's tunnelling. That is in series with their meeting, as hard spheres 5 Å across, and with the products' parting, by detailed balance with such a meeting (or for a single product, with its falling apart at kT/h). They're forward rates, in the limit of high pressure, with any complex in a steady state. An error of 10 kJ/mol changes one eightfold at 300 °C. The shared entropies' error can be tenfold too, and isn't in the spread."}, "known_errors": ["Against measurements on small molecules, ωB97M-V missed three of our five marks. Its reaction enthalpies are off by 7 kJ/mol on average (8%) in 27 cases with no transition metal, which passed, and by 20 (24%) in 14 with one, which missed. Its 16 rates of abstraction are off threefold on average, which passed. Its 12 other rates are off twentyfold, and their changes between like cases by 106%, which missed. The worst are its only two of transition metals: Ti(NMe2)4 with NH3 is ten million times too slow, for no known reason, and Fe(CO)4 with H2, which changes spin, 20,000 times too fast. Its 20 activation energies are off by 7 kJ/mol (42%), which missed. In that order CCSD(T), which lacks that Ti case, is off by 6%, 16%, elevenfold, eightfold and 21%. Four more cases have no calculated rate. Nearly all the rates are of silanes and germanes, and none is of Mo, W, Ru, Rh or Ir, nor of an exchange between centres, a silylation, an addition to an oxo or a transfer of O.", "In 47 random cases with a rate, most of them small, a separate search from other random starts gave one over ten times higher in 1 (2%), by 300,000 times, and over ten times lower in 2.", "DFT refines only the potential's lowest saddle for a stage, unless that fails. "], "molecules": {"Co(acac)2": {"spin": "quartet", "reacting_bonds": ["Co–O 1.95 Å, order 0.48; summed over that group's 2 donor atoms, 0.97"], "charges_e": ["Co +0.43"], "dipole_D": 0.01, "symmetry_number": 4}, "Zn(C2H5)2": {"spin": "singlet", "reacting_bonds": ["Zn–C 1.96 Å, order 0.97"], "charges_e": ["Zn +0.48"], "dipole_D": 0.13, "symmetry_number": 2}, "Co(C2H5)(acac)": {"spin": "quartet", "other_spins_over_it_kJ_mol": {"doublet": {"ωB97M-V": 37.4, "PW6B95-D3(BJ)": 32.6, "PBE0-D3(BJ)": 46.0, "r²SCAN-D4": 13.9}}, "reacting_bonds": ["Co–C 1.98 Å, order 1.01"], "charges_e": ["Co +0.43"], "dipole_D": 3.36, "symmetry_number": 1}, "Zn(C2H5)(acac)": {"spin": "singlet", "reacting_bonds": ["Zn–O 1.95 Å, order 0.51; summed over that group's 2 donor atoms, 1.01"], "charges_e": ["Zn +0.51"], "dipole_D": 3.21, "symmetry_number": 1}}, "reaction_enthalpy_at_298_K_kJ_mol": {"ωB97M-V": 68.3, "PW6B95-D3(BJ)": 67.0, "PBE0-D3(BJ)": 65.7, "r²SCAN-D4": 60.7, "range": "7.6 kJ/mol, 12% of their mean size", "signs": "agree"}, "of_which_zero_point_kJ_mol": -1.8, "reaction_entropy_at_298_K_J_mol_K": 20.5, "ωB97M-V_reaction_free_energy_at_1_bar_kJ_mol": {"100 °C": 60.7, "200 °C": 58.8, "300 °C": 56.9, "400 °C": 55.0}, "paths": [{"whole_spin": "quartet", "tries": 372, "path": "The lowest that one search found. A lower one may exist.", "another_search": "Those tries were in two searches, of which the other gave a path that DFT didn't confirm whole.", "stages": [{"saddle_between": "an intermediate with both the old and the new bonds and the products' complex, by descents in DFT", "imaginary_mode_cm-1": "58i", "enthalpy_over_the_free_reactants_at_298_K_kJ_mol": {"ωB97M-V": 27.5, "PW6B95-D3(BJ)": 28.8, "PBE0-D3(BJ)": 31.6, "r²SCAN-D4": 12.6, "range": "19.0 kJ/mol, 76% of their mean size", "signs": "agree"}, "of_which_zero_point_kJ_mol": 0.2, "entropy_at_298_K_J_mol_K": -186.0, "parting": ["Co–O 1.98 Å, order 0.40", "Zn–C 3.03 Å, order 0.09"], "forming": ["Co–C 2.00 Å, order 0.95", "Zn–O 1.92 Å, order 0.55; summed over that group's 2 donor atoms, 0.60"], "other_bonds_between_the_two": ["O–Zn 2.10 Å, order 0.17"], "charge_on_the_first_reactants_atoms_e": -0.05, "spin_on_them": 2.84, "structure_Å": "Co 0.00 0.00 0.00; C 0.56 3.52 0.78; H 0.69 3.83 -0.27; H 0.59 4.39 1.44; H 1.40 2.85 1.03; C -0.72 2.72 0.91; O -0.88 1.77 0.10; C -1.66 3.08 1.90; H -1.48 4.01 2.44; C -2.80 2.35 2.26; C -3.77 2.96 3.25; H -4.76 3.04 2.76; H -3.46 3.95 3.60; H -3.89 2.27 4.10; O -3.14 1.20 1.83; C 4.01 -0.87 1.19; H 4.49 0.05 0.83; H 4.18 -1.64 0.42; H 4.46 -1.19 2.14; C 2.52 -0.63 1.30; O 1.95 -0.25 0.24; C 1.90 -0.83 2.56; H 2.53 -1.17 3.38; C 0.55 -0.61 2.86; C 0.02 -0.82 4.25; H -0.36 0.14 4.63; H 0.78 -1.22 4.94; H -0.83 -1.52 4.21; O -0.31 -0.18 2.00; Zn -2.32 -0.51 1.49; C -1.17 -1.02 -1.26; H -2.25 -0.84 -1.11; H -1.04 -2.12 -1.17; C -0.78 -0.56 -2.68; H -0.94 0.53 -2.80; H 0.28 -0.76 -2.90; H -1.37 -1.06 -3.47; C -2.84 -2.41 1.53; H -3.37 -2.63 0.59; H -3.57 -2.58 2.34; C -1.64 -3.35 1.70; H -0.89 -3.19 0.91; H -1.94 -4.42 1.65; H -1.13 -3.21 2.66"}], "lowest_complexes_found": [{"what": "the reactants' complex", "enthalpy_over_the_free_reactants_at_298_K_kJ_mol": {"ωB97M-V": -54.1, "PW6B95-D3(BJ)": -52.1, "PBE0-D3(BJ)": -45.3, "r²SCAN-D4": -51.5, "range": "8.8 kJ/mol, 17% of their mean size", "signs": "agree"}, "entropy_at_298_K_J_mol_K": -191.0, "parting": ["Co–O 1.94 Å, order 0.52; summed over that group's 2 donor atoms, 0.97", "Zn–C 1.97 Å, order 0.96"], "forming": ["Co–C 4.00 Å, order 0.00", "Zn–O 2.54 Å, order 0.05"], "charge_on_the_first_reactants_atoms_e": 0.18, "spin_on_them": 3.0}, {"what": "an intermediate with both the old and the new bonds", "enthalpy_over_the_free_reactants_at_298_K_kJ_mol": {"ωB97M-V": -40.7, "PW6B95-D3(BJ)": -39.9, "PBE0-D3(BJ)": -31.5, "r²SCAN-D4": -39.0, "range": "9.2 kJ/mol, 24% of their mean size", "signs": "agree"}, "entropy_at_298_K_J_mol_K": -183.5, "parting": ["Co–O 1.99 Å, order 0.49; summed over that group's 2 donor atoms, 0.76", "Zn–C 2.10 Å, order 0.63"], "forming": ["Co–C 2.28 Å, order 0.41", "Zn–O 2.18 Å, order 0.18"], "other_bonds_between_the_two": ["O–Zn 2.26 Å, order 0.14"], "charge_on_the_first_reactants_atoms_e": 0.02, "spin_on_them": 2.9}]}], "rates": {"caution": "Some of these results are doubtful; see the notes after them.", "°C": [100, 200, 300, 400], "log10_rate_constant_cm3_per_molecule_and_s": {"ωB97M-V": [-20.1, -19.2, -18.6, -18.2], "PW6B95-D3(BJ)": [-20.3, -19.4, -18.7, -18.3], "PBE0-D3(BJ)": [-20.7, -19.7, -19.0, -18.5], "r²SCAN-D4": [-18.1, -17.6, -17.3, -17.0], "range": [2.6, 2.1, 1.7, 1.5]}, "ωB97M-V_log10_chance_per_collision": [-10.5, -9.7, -9.1, -8.7], "ωB97M-V_limited_at_300_°C_by": "a saddle", "ωB97M-V_tunnelling_factor_at_the_highest_saddle": [1.0, 1.0, 1.0, 1.0], "notes_on_the_results": {"caution": ["The other search's path has no rate, and may lie lower, so the real rate may be far higher than the one given."]}}, "doubts": ["Some of these results are doubtful; see the notes after them."], "notes_on_the_results": {"doubts": ["In DFT the quartet path stops at an intermediate, and the rest of the way wasn't followed, so a higher saddle may have been missed.", "The other search's path has no rate, and may lie lower, so the real rate may be far higher than the one given."]}, "run_times": ["search over shapes, conformers and spins, with the learned potential OrbMol-v2 (29 atoms): 114 s on 16 vCPUs (Intel Xeon).", "ωB97X-D3(BJ) relaxations and vibrations, and single points in four functionals, in PySCF (29 atoms): 11,269 s on 16 vCPUs (Intel Xeon).", "search over shapes, conformers and spins, with the learned potential OrbMol-v2, 3 runs (15 to 22 atoms): 30 to 88 s each on 4 vCPUs (AMD EPYC, Intel Xeon).", "ωB97X-D3(BJ) relaxations and vibrations, and single points in four functionals, in PySCF, 3 runs (15 to 22 atoms): 303 to 11,225 s each on 8 vCPUs (AMD EPYC).", "search for a reaction's path, with the learned potential OrbMol-v2 (44 atoms): 3,882 s on 16 vCPUs (AMD EPYC).", "ωB97X-D3(BJ) saddle search and vibrations, and single points in four functionals, in PySCF (44 atoms): 54,257 s on 32 vCPUs (AMD EPYC).", "ωB97X-D3(BJ) relaxation of a complex, its vibrations, and single points in four functionals, in PySCF, 3 runs (44 atoms): 28,376 to 47,396 s each on 32 vCPUs (AMD EPYC, Intel Xeon).", "search for a reaction's path, with the learned potential OrbMol-v2 (44 atoms): 3,042 s on 32 vCPUs (Intel Xeon).", "a saddle search in PySCF, with no result as it passed its time limit: 60,004 s on 32 vCPUs (AMD EPYC).", "a saddle search in PySCF, with no result as it passed its time limit: 60,004 s on 60 vCPUs (Intel Xeon).", "ωB97X-D3(BJ) single points along a path, in PySCF (44 atoms): 17,600 s on 32 vCPUs (AMD EPYC)."]}